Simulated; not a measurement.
{"series": "Adsorption of SF6 on α-Al₂O₃(0001)", "what_changes": "how the surface is ended", "about": "These values are gathered from the members' own records, and the series may have further members that aren't given here. A pair of members is compared in the methods that have both. The methods disagree on it if two put it in opposite orders, each by more than any stated margin, and it's otherwise too close to tell if one is within that margin. Signs are counted likewise. A percentage is null where the mean size is within the margin. Agreement between methods doesn't show that they're right.", "quantities": [{"quantity": "adsorption energy, in eV", "methods_and_checks": ["Plane-wave PAW DFT, with one adsorbate in a periodic slab's cell. A learned potential proposed the poses, r²SCAN+rVV10 relaxed the best, and the other functionals took its lowest structure, which they relaxed again on metals and left as it was elsewhere, so another form may be lower in them. Each value is for the lowest structure found in which the adsorbate stays whole, counted from the clean slab and the free adsorbate, and is negative for binding. A member that reacted in every start, or in effect in its lowest structure, is missing. Reactions weren't searched for and no barrier was calculated, so a member with no remark on a lower product may be only metastable too. Members can also differ in their cell, as each one's coverage shows, and unlike surfaces in their slab's thickness and in how fully they're ended."], "members": [{"member": "bare α-Al₂O₃(0001)", "note": "0.7 per nm²; F bonded to the surface's Al at 2.03 Å; its class is unchecked against measurements", "r²SCAN+rVV10": -0.47, "rev-vdW-DF2": -0.33, "RPBE-D3": -0.29, "HSE06-D3": -0.42, "ωB97M-V": -0.44}, {"member": "fluorinated α-Al₂O₃(0001), with 15.3 bridging F per nm²", "note": "0.7 per nm²; no bond to the surface; its class is unchecked against measurements", "r²SCAN+rVV10": -0.24, "rev-vdW-DF2": -0.16, "RPBE-D3": -0.17, "HSE06-D3": -0.22, "ωB97M-V": -0.23}, {"member": "hydroxylated α-Al₂O₃(0001), with 15.3 bridging OH per nm²", "note": "0.7 per nm²; no bond to the surface; its class is unchecked against measurements", "r²SCAN+rVV10": -0.27, "rev-vdW-DF2": -0.2, "RPBE-D3": -0.24, "HSE06-D3": -0.25, "ωB97M-V": -0.27}], "agreement": {"margin": 0.05, "all methods": {"on_each_member's_sign": {"agree": 3, "disagree": 0}, "on_each_pair's_order": {"agree": 1, "disagree": 0, "too_close_to_tell": 2}}, "rev-vdW-DF2 against r²SCAN+rVV10": {"on_each_member's_sign": {"agree": 3, "disagree": 0}, "on_each_pair's_order": {"agree": 2, "disagree": 0, "too_close_to_tell": 1}, "mean_difference": 0.0967, "mean_absolute_difference_as_percent_of_the_mean_size": 29.6, "mean_absolute_difference_in_changes_between_members_as_percent_of_their_mean_size": 30.4}, "RPBE-D3 against r²SCAN+rVV10": {"on_each_member's_sign": {"agree": 3, "disagree": 0}, "on_each_pair's_order": {"agree": 1, "disagree": 0, "too_close_to_tell": 2}, "mean_difference": 0.0933, "mean_absolute_difference_as_percent_of_the_mean_size": 28.6, "mean_absolute_difference_in_changes_between_members_as_percent_of_their_mean_size": 65.2}, "HSE06-D3 against r²SCAN+rVV10": {"on_each_member's_sign": {"agree": 3, "disagree": 0}, "on_each_pair's_order": {"agree": 2, "disagree": 0, "too_close_to_tell": 1}, "mean_difference": 0.03, "mean_absolute_difference_as_percent_of_the_mean_size": 9.2, "mean_absolute_difference_in_changes_between_members_as_percent_of_their_mean_size": 13.0}, "ωB97M-V against r²SCAN+rVV10": {"on_each_member's_sign": {"agree": 3, "disagree": 0}, "on_each_pair's_order": {"agree": 2, "disagree": 0, "too_close_to_tell": 1}, "mean_difference": 0.0133, "mean_absolute_difference_as_percent_of_the_mean_size": 4.1, "mean_absolute_difference_in_changes_between_members_as_percent_of_their_mean_size": 13.0}}}]}